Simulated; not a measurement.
{"series": "Adsorption of the hydrogen halides on a free monolayer of MoS₂, with one top S in 16 missing", "what_changes": "the halogen", "about": "These values are gathered from the members' own records, and the series may have further members that aren't given here. A pair of members is compared in the methods that have both. The methods disagree on it if two put it in opposite orders, each by more than any stated margin, and it's otherwise too close to tell if one is within that margin. Signs are counted likewise. A percentage is null where the mean size is within the margin. Agreement between methods doesn't show that they're right.", "quantities": [{"quantity": "adsorption energy, in eV", "methods_and_checks": ["Plane-wave PAW DFT, with one adsorbate in a periodic slab's cell. A learned potential proposed the poses, r²SCAN+rVV10 relaxed the best, and the other functionals took its lowest structure, which they relaxed again on metals and left as it was elsewhere, so another form may be lower in them. Each value is for the lowest structure found in which the adsorbate stays whole, counted from the clean slab and the free adsorbate, and is negative for binding. A member that reacted in every start, or in effect in its lowest structure, is missing. Reactions weren't searched for and no barrier was calculated, so a member with no remark on a lower product may be only metastable too. Members can also differ in their cell, as each one's coverage shows, and unlike surfaces in their slab's thickness and in how fully they're ended."], "members": [{"member": "HF", "note": "0.7 per nm²; no bond to the surface; its class is unchecked against measurements", "r²SCAN+rVV10": -0.23, "rev-vdW-DF2": -0.19, "RPBE-D3": -0.24, "HSE06-D3": -0.22, "ωB97M-V": -0.25}, {"member": "HCl", "note": "0.7 per nm²; no bond to the surface; its class is unchecked against measurements", "r²SCAN+rVV10": -0.24, "rev-vdW-DF2": -0.23, "RPBE-D3": -0.3, "HSE06-D3": -0.33, "ωB97M-V": -0.29}, {"member": "HBr", "note": "0.7 per nm²; no bond to the surface; its class is unchecked against measurements", "r²SCAN+rVV10": -0.27, "rev-vdW-DF2": -0.26, "RPBE-D3": -0.35, "HSE06-D3": -0.4, "ωB97M-V": -0.33}], "agreement": {"margin": 0.05, "all methods": {"on_each_member's_sign": {"agree": 3, "disagree": 0}, "on_each_pair's_order": {"agree": 0, "disagree": 0, "too_close_to_tell": 3}}, "rev-vdW-DF2 against r²SCAN+rVV10": {"on_each_member's_sign": {"agree": 3, "disagree": 0}, "on_each_pair's_order": {"agree": 0, "disagree": 0, "too_close_to_tell": 3}, "mean_difference": 0.02, "mean_absolute_difference_as_percent_of_the_mean_size": 8.1, "mean_absolute_difference_in_changes_between_members_as_percent_of_their_mean_size": null}, "RPBE-D3 against r²SCAN+rVV10": {"on_each_member's_sign": {"agree": 3, "disagree": 0}, "on_each_pair's_order": {"agree": 0, "disagree": 0, "too_close_to_tell": 3}, "mean_difference": -0.05, "mean_absolute_difference_as_percent_of_the_mean_size": 20.3, "mean_absolute_difference_in_changes_between_members_as_percent_of_their_mean_size": null}, "HSE06-D3 against r²SCAN+rVV10": {"on_each_member's_sign": {"agree": 3, "disagree": 0}, "on_each_pair's_order": {"agree": 0, "disagree": 0, "too_close_to_tell": 3}, "mean_difference": -0.07, "mean_absolute_difference_as_percent_of_the_mean_size": 31.1, "mean_absolute_difference_in_changes_between_members_as_percent_of_their_mean_size": null}, "ωB97M-V against r²SCAN+rVV10": {"on_each_member's_sign": {"agree": 3, "disagree": 0}, "on_each_pair's_order": {"agree": 0, "disagree": 0, "too_close_to_tell": 3}, "mean_difference": -0.0433, "mean_absolute_difference_as_percent_of_the_mean_size": 17.6, "mean_absolute_difference_in_changes_between_members_as_percent_of_their_mean_size": null}}}]}